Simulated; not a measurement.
{"title": "Diffusion of Pd through MoP, as an interstitial", "series": ["Guests in MoP, between the sites", "Pd in conducting borides, oxides and phosphides, between the sites"], "method": "Plane-wave PAW DFT in our DFT code, in a neutral periodic cell of the ideal crystal, of fixed size, at 0 K, with no zero-point energy or spin–orbit coupling. The learned potential PET-OMat-S 1.0 proposed starting structures, and gives none of the values. r²SCAN relaxed them with quicker settings: a 2×2×2 k-mesh, a smearing of 0.2 eV, coarser grids, larger cores for a host's late metals, and plane waves that fade out around 390 eV. r²SCAN's energies are single points at those structures, on a 5×5×5 mesh (interpolated from a coarser one) with that cutoff at 450 eV and a search for lower electronic and magnetic states, and are extrapolated from a smearing of 0.1 eV to none. PBEsol, RPBE and optB86b-vdW gave single points on the coarse mesh, with spin only where r²SCAN has moments and with those structures stretched to each one's own lattice, and take r²SCAN's correction for the mesh.", "search": "The potential found 9 forms and tried 32 paths between them. r²SCAN then made 12 relaxations, screened the saddles that could matter by single points, and made 2 climbing-image elastic bands, from bent starts. No saddle's vibrations were calculated. The search lets the guest push out a host atom that stays near, but adds no other defect to the ideal crystal. This is diffusion through the perfect lattice, while in a real film grain boundaries are often much faster.", "definitions": "The migration barrier is the highest saddle of the lowest path found on which the guest can travel without end, over the defect's lowest form. The highest saddle over the guest's own element is the solution energy plus the barrier. The guest comes from face-centred cubic Pd. A relaxation volume is by how much the defect would swell the crystal at a fixed shape (which the bulk modulus also assumes), and directions are on the conventional cell's three axes.", "known_errors": "Interstitials' barriers in compounds haven't been checked against measurements. In tests, a final mesh 1.6 times as dense moved 9 barriers by 0.01 eV on average (0.4% of their size, and 0.03 eV at most), and 21 vacancies' formation energies by 0.03 eV on average (1.4% of their size, and 0.13 eV at most). Cells of twice the size moved 14 barriers by 0.09 eV on average (3.0% of their size, and 0.39 eV at most), and 12 vacancies' formation energies by 0.07 eV on average (2.3% of their size, and 0.29 eV at most). VASP in our DFT code's place moved 7 barriers by 0.01 eV on average (0.3% of their size, and 0.02 eV at most), and 4 vacancies' formation energies by 0.01 eV on average (0.3% of their size, and 0.02 eV at most). The search can miss a lower path or form. Of 53 routes that a test searched again, twice as hard and with other potentials, 4 ended with a saddle or a resting form over 0.1 eV lower, and 2 with one that much higher, by up to 23% of the barrier. ", "host": {"name": "MoP", "structure": "WC type", "space_group": "P-6m2 (187)", "r²SCAN lattice constants, Å": [3.236, 3.236, 3.181], "r²SCAN bulk modulus, GPa": 233, "supercell": "128 sites, at least 12.73 Å from their images", "formation energy, eV per atom": {"r²SCAN": -0.71, "PBEsol": -0.76, "RPBE": -0.63, "optB86b-vdW": -0.69}, "r²SCAN mean Bader charges, e": {"Mo": 0.81, "P": -0.81}, "r²SCAN chemical potentials, in eV from the pure elements'": {"Mo-rich": {"Mo": 0.0, "P": -1.41}, "P-rich": {"Mo": -1.41, "P": 0.0}}}, "values": {"migration barrier, eV": {"r²SCAN": 1.91, "PBEsol": 1.81, "RPBE": 1.77, "optB86b-vdW": 1.83}, "solution energy, eV": {"r²SCAN": 5.12, "PBEsol": 5.04, "RPBE": 4.93, "optB86b-vdW": 5.0}, "highest saddle over the guest's own element, eV": {"r²SCAN": 7.03, "PBEsol": 6.85, "RPBE": 6.7, "optB86b-vdW": 6.84}, "directions": "That barrier is for travel along [0 0 1] or any equivalent.", "migration barrier in all three dimensions, eV": {"r²SCAN": 1.92, "PBEsol": 1.81, "RPBE": 1.77, "optB86b-vdW": 1.87}, "agreement": "r²SCAN, PBEsol, RPBE and optB86b-vdW put the migration barrier from 1.77 to 1.91 eV, a spread of 7% of r²SCAN's value."}, "rates": {"about": "Each is log₁₀ of a rate in s⁻¹, as ν exp(−E/kT) with that functional's energy. ν is 2.9 THz, the frequency in a sine-shaped well of the limiting hop's r²SCAN height, length and mass. That leaves out the entropy and the number of equivalent hops, which can add two or more decades, and an error of 0.1 eV is 0.75 decades at 400 °C.", "one interstitial's passages over the highest saddle": {"100 °C": {"r²SCAN": -13.3, "PBEsol": -12.0, "RPBE": -11.5, "optB86b-vdW": -12.3}, "400 °C": {"r²SCAN": -1.8, "PBEsol": -1.1, "RPBE": -0.8, "optB86b-vdW": -1.3}, "800 °C": {"r²SCAN": 3.5, "PBEsol": 3.9, "RPBE": 4.1, "optB86b-vdW": 3.9}}}, "the lowest form, in r²SCAN": {"form": "The guest lies off the sites, 1.87 Å from the nearest.", "guest's nearest atoms' distances, Å": {"P": [2.14, 2.14, 2.14], "Mo": [2.61, 2.61, 2.61, 2.61, 2.61, 2.61]}, "guest's Bader charge, e": -0.83, "guest's Bader volume, Å³": 13.7, "guest's moment, μB": 0.0, "relaxation volume, Å³": 20.9, "atoms around the guest (x y z from it, Å)": "P 1.85 1.07 0.00; P 0.00 -2.14 0.00; P -1.85 1.07 0.00; Mo 1.76 -1.01 -1.64; Mo 1.76 -1.01 1.64; Mo -1.76 -1.01 -1.64; Mo -1.76 -1.01 1.64; Mo 0.00 2.03 -1.64; Mo 0.00 2.03 1.64"}, "the highest saddle, in r²SCAN": {"on a hop in which": "the guest moves 3.18 Å", "guest's nearest atoms' distances, Å": {"Mo": [2.31, 2.31, 2.31], "P": [2.49, 2.49, 2.49, 2.49, 2.49, 2.49]}, "guest's Bader charge, e": -0.31, "guest's Bader volume, Å³": 12.3, "guest's moment, μB": 0.0, "relaxation volume, Å³": 22.8, "atoms around the guest (x y z from it, Å)": "Mo 2.00 -1.16 0.00; Mo 0.00 2.31 0.00; Mo -2.00 -1.16 0.00; P 1.65 0.96 -1.60; P 1.65 0.96 1.60; P -1.66 0.96 1.59; P -1.66 0.96 -1.59; P 0.00 -1.91 -1.59; P 0.00 -1.91 1.59"}, "path": {"about": "Energies here are r²SCAN's with the quicker settings, over form A, which is the lowest with the final ones. These hops can be repeated without end, and each round advances the guest by 3.18 Å along [0 0 1] on average.", "forms": {"A": {"energy, eV": 0.0, "form": "The guest lies off the sites, 1.87 Å from the nearest."}}, "hops": [{"from": "A", "to": "A", "in which": "the guest moves 3.18 Å", "top, eV": 1.84}]}, "run_times": ["r²SCAN relaxation of the perfect supercell, in our DFT code (128 atoms): 72 s on 16 vCPUs (AMD EPYC).", "r²SCAN single points at the full cutoff, on the fine mesh with a search for lower electronic states, and on the coarse mesh, in our DFT code (128 atoms): 1,116 s on 16 vCPUs (Intel Xeon).", "single points in PBEsol, RPBE, optB86b-vdW, in our DFT code (128 atoms): 131 s on 8 vCPUs (AMD EPYC).", "relaxations of a reference crystal or molecule in each functional, in our DFT code, 8 runs (1 to 8 atoms): 5 to 62 s each on 8 vCPUs (AMD EPYC, Intel Xeon).", "a search for forms and paths with the learned potential PET-OMat-S 1.0, which only proposes structures (129 atoms): 1,188 s on 8 vCPUs (AMD EPYC).", "a stretch of the search for the lowest path, which is many r²SCAN relaxations and elastic bands, in our DFT code (129 atoms): 93 s on one H100.", "r²SCAN single points at the full cutoff, on the fine mesh with a search for lower electronic states, and on the coarse mesh, in our DFT code, 3 runs (129 atoms): 35 to 38 s each on one H100.", "single points in PBEsol, RPBE, optB86b-vdW, in our DFT code (129 atoms): 20 s on one H100."]}